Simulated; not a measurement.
{"formula": "Pt4GaGe", "space_group": "P4/mmm", "property": "orbital make-up of the electronic states", "method": {"name": "r²SCAN, with Löwdin's projections of the states", "program": "our DFT code", "known_error": "In our tests on 61 crystals, our DFT code and VASP agreed within 0.05 eV on a centre and 1 point on a share nine times in ten, but another choice of orbitals often changes a share by 10 to 60% of itself, and typically moves a centre by 0.1 eV, or by 0.3 for an early metal's d and 0.7 for a metal's p."}, "notes": ["Our DFT code projects the states on free atoms' orbitals, made orthogonal by Löwdin's method, and our own script averages over energy, so counts and shares are approximate.", "A shell's centre is the mean energy of the middle 80% of its filled states, over all its element's atoms, and its marks are the means around their 10% and 90% points. Its count includes its share of the bonds, so a formally empty shell has one too.", "Energies are from the Fermi level, and states are counted down to −12 eV, or −17 for Ga 4s, Ga 4p, Ge 4s and Ge 4p. A shell may have gaps between its marks, so its centre is a mean and needn't be a level. Weight in a distant band can pull a mark far out, and the centre too.", "Densities of states are of both spins, and are converged to about 5%, except beside narrow peaks and in dips. Those at the Fermi level are averaged over about 0.1 eV, so beside a steep edge they take in its tail.", "The rest of the states lies in shells that aren't named, such as most elements' outer s, or in no orbital, as between the atoms. Most metals' empty p shells aren't projected on, so their neighbours' counts and shares take in part of that weight.", "These states are calculated without spin–orbit coupling, which would split Pt 5d."], "values": {"filled_shells": {"Pt 5d": {"electrons_per_atom": 9.0, "centre_eV": -3.77, "lower_mark_eV": -6.1, "upper_mark_eV": -1.9}, "Ga 4s": {"electrons_per_atom": 1.2, "centre_eV": -8.04, "lower_mark_eV": -9.5, "upper_mark_eV": -2.0}, "Ga 4p": {"electrons_per_atom": 2.3, "centre_eV": -4.71, "lower_mark_eV": -7.2, "upper_mark_eV": -1.4}, "Ge 4s": {"electrons_per_atom": 1.4, "centre_eV": -10.37, "lower_mark_eV": -11.8, "upper_mark_eV": -2.9}, "Ge 4p": {"electrons_per_atom": 2.8, "centre_eV": -5.45, "lower_mark_eV": -7.3, "upper_mark_eV": -1.6}}, "states_at_the_fermi_level_per_eV_per_atom": 0.14, "mean_states_per_eV_per_atom_in_ranges_from_the_fermi_level": {"−1.5 to 0 eV": 0.31, "−0.3 to 0 eV": 0.14, "0 to 0.3 eV": 0.17, "0 to 1.5 eV": 0.4}, "shares_at_the_fermi_level_percent": {"Pt 5d": 43, "Ge 4p": 19, "Ga 4p": 13, "Ga 4s": 4, "Ge 4s": 3, "the rest": 18}, "states_at_the_fermi_level_per_eV_per_atom_of_its_element": {"Pt 5d": 0.092, "Ga 4s": 0.031, "Ga 4p": 0.11, "Ge 4s": 0.022, "Ge 4p": 0.16}}, "structure": {"cell": {"a": 4.112, "c": 5.812}, "sites": [["Pt", "4i", 0, 0.5, 0.2512], ["Ga", "1a", 0, 0, 0], ["Ge", "1d", 0.5, 0.5, 0.5]], "relaxed_in": "r²SCAN", "starting_structure": "a guess, made by putting other elements into another crystal's structure, and relaxing or resizing it with learned potentials"}, "ground_state": {"method": "r²SCAN", "program": "our DFT code", "energy_above_hull_meV_per_atom": 0, "magnetic_order": "none"}, "notes_on_the_results": {"notes": ["Within 1.5 eV of the Fermi level the density of states, per eV and atom and averaged over about 0.1 eV, is highest (0.58) at +0.55 eV. Within 1.5 eV of the Fermi level it is lowest (0.14) at the Fermi level."]}, "run_times": {"this_property": ["Our DFT code, r²SCAN single point with density of states (6 atoms, 486 k-points, 3,072-point k-mesh for the density of states): 31 s on 4 vCPUs (AMD EPYC)."]}}